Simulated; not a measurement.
{"material": "R32 Ni₃Se₂(01-12) on P2₁/m TiS₃(001)", "family": "metals on semiconductors and insulators", "design": {"substrate": "TiS3", "film": "Ni3Se2", "fit": 1}, "method": "One abrupt interface between two stoichiometric slabs in vacuum, at 0 K, with the film strained to the substrate. Indices are on the axes of each space group's standard setting. Each crystal was relaxed beforehand in r²SCAN+rVV10 in VASP. The learned potential PET-MAD ranked its faces and endings, and with D3 chose the arrangement, and but for magnetic metals and some other magnets set the film's thinning and inner displacements and each slab's far face, which DFT holds as they are. r²SCAN+rVV10 in our DFT code (PAW, 480 eV, dipole correction) relaxed up to 6 Å on each side of the interface, and the same atoms of each slab alone, for up to three pairs of endings. The values are those of the pair with the highest work of separation less the cost of its two cuts, which is the potential's less what the bare slabs gain in DFT. Band edges are those of the unstrained bulk crystals in HSE06, plus any spin–orbit shift from r²SCAN in VASP, lined up by the atoms' potentials in each slab's middle, and followed to the interface along any field there.", "check_against_measurements": {"summary": "The barriers were compared with published measurements on 249 pairs, whatever face was measured and with a pair's two barriers related by its measured gap, and were 0.45 eV off for electrons and 0.53 for holes (root mean square), with the largest misses on wide gaps. Their differences between two substrates under one metal beat predicting none, though for electrons only narrowly without the gaps of over 5 eV, but those between two metals on one substrate didn't: they were 0.44 eV off against 0.38, though 70% of those measured at 0.2 eV or more had the right sign. The works were compared with those of 62 pairs, mostly from liquid drops on ceramics or glass and then raised by 28% (the median by which the solid metals' calculated surface energies exceed their liquids' measured surface tensions), and were 0.76 J/m² too high on average, most of all on nitrides, SiC and diamond, and their differences were worse than predicting none (1.04 against 0.54 J/m²). The dipole is unchecked. Where two metals' barriers were calculated to differ by 0.65 eV or more, the measured difference was typically a third of that, so a ranking of metals is the calculation's, and may not hold in real contacts. The 25 electron barriers that were calculated at 0.6 eV or less, with 1.5 eV or more for holes, were 0.5 eV too low on average. About a fifth of the library was added after this comparison: most of its magnets, ordered alloys and semimetals, every crystal of over 24 atoms, and those with Pr, Nd or a noble gas. Eleven electron barriers with those metals, seven of them Cr's, were then 0.77 eV off, or 0.43 without Cr on BN, which was 2.2 eV too low. Three more were stopped unfinished.", "properties": {"electron barrier": {"bar": "missed, with an error in a change of substrate of 0.63 eV, against a bar of 0.40 and 1.31 for predicting no change", "least_change_taken_as_resolved": "0.65 eV"}, "hole barrier": {"bar": "missed, with an error in a change of substrate of 0.80 eV, against a bar of 0.40 and 1.71 for predicting no change", "least_change_taken_as_resolved": "0.8 eV"}}, "failed": {"a barrier's change between two metals on one substrate": "an error of 0.44 eV, against a bar of 0.40 and 0.38 for predicting no change", "work of separation": "an error in a change of 1.04 J/m², against a bar of 0.45 and 0.54 for predicting no change"}}, "known_limit": "Against measurements of liquid metals on crystals with a gap, this method's works of separation did worse than predicting no change. They are those of ideal, clean faces, and can be many times the measured ones, above all on diamond, SiC and nitrides.", "warnings": ["Nothing tests how far the two crystals would react in time, or whether this interface could be grown. Other faces, endings or oxygen contents can give very different values."], "caution": "Some of these results are doubtful; see the notes after them.", "substrate": {"formula": "TiS3", "space_group": "P2_1/m", "lattice_lengths_A": [4.988, 3.403, 8.81], "face": "(001)", "cells_in_the_ending": 1, "outer_planes_before_relaxing": "S₂, Ti at 1.5 Å, S at 2.4 Å", "on_the_relaxed_bare_face": "each element's outermost atom lies at a depth of 0.0 Å for S and 1.5 Å for Ti", "hse06_gap_eV": 1.09, "r2scan_rvv10_gap_without_spin_orbit_coupling_eV": 0.49, "spin_orbit_coupling_included": false, "bare_ionisation_energy_eV": 5.85, "bare_electron_affinity_eV": 4.76}, "film": {"formula": "Ni3Se2", "space_group": "R32", "lattice_lengths_A": [5.96, 5.96, 7.173], "face": "(01-12)", "cells_in_the_ending": 1, "outer_planes_before_relaxing": "Se, Ni at 0.8 Å, Ni at 1.5 Å, Ni at 2.3 Å (the cut goes through a plane of Se₂, and leaves it partly filled, with Se)", "on_the_relaxed_bare_face": "each element's outermost atom lies at a depth of 0.0 Å for Se and 0.8 Å for Ni", "note": "The lattice lengths are the unstrained crystal's, and the bare levels the strained film's.", "bare_work_function_eV": 4.91}, "fit": "2 cells of Ni₃Se₂(01-12) on 3 of TiS₃(001), with [2-1-10] along [1-10], in 50.9 Å² and 112 atoms; the film is strained by +2.7% and −0.7% in the plane and −0.8% along its normal", "values": {"electron_barrier_eV": 0.35, "hole_barrier_eV": 0.73, "work_of_separation_J_per_m2": 0.25, "shortest_distance_across_A": 3.46, "interface_dipole_eV": -0.21}, "standard_errors": {"electron_barrier_eV": 0.2, "hole_barrier_eV": 0.2, "interface_dipole_eV": 0.2}, "definitions": {"electron_barrier_eV": "The substrate's conduction edge less the Fermi level.", "hole_barrier_eV": "The Fermi level less the substrate's valence edge.", "work_of_separation_J_per_m2": "The energy to part the interface into two relaxed slabs, with the film still strained.", "shortest_distance_across_A": "The shortest distance between an atom of the substrate and one of the film.", "interface_dipole_eV": "How far joining raises the film's levels against the substrate's, from where a common vacuum level puts them.", "standard_errors": "Rough allowances for tied endings, a field in a slab, charge in r²SCAN's bands or a semimetal's gap on the k-mesh. They aren't statistical, and leave out the method's own error."}, "search": ["the learned potential PET-MAD, with D3's dispersion, relaxed 32 placings, and has a work of separation of 0.26 J/m² for this one", "TiS₃ ends, before relaxing and in one cell of its face, in S₂, Ti at 1.5 Å, S at 2.4 Å", "Ni₃Se₂ ends, before relaxing and in one cell of its face, in Se, Ni at 0.8 Å, Ni at 1.5 Å, Ni at 2.3 Å (the cut goes through a plane of Se₂, and leaves it partly filled, with Se)", "Ni₃Se₂ is chiral, and the search may have laid it in either hand"], "other_endings": [], "bonding": "shortest distance across 3.46 Å (Se–S, the film's atom first); contacts within 1.17 times their covalent radii and 0.7 Å of both atoms' shortest: none", "structure": {"cell_A": [[3.403, 4.988, 0.0], [-6.806, 4.988, 0.0], [0.0, 0.0, 51.2]], "symbols": "S S Ti S S Ti S S S S Ti S S Ti S S S S Ti S S Ti S S S S Ti S S Ti S S S S Ti S S Ti S S S S Ti S S Ti S S S S Ti S S Ti S S S S Ti S S Ti S S S S Ti S S Ti S S Se Ni Ni Ni Se Se Ni Ni Ni Se Se Ni Ni Ni Se Se Ni Ni Ni Se Se Ni Ni Ni Se Se Ni Ni Ni Se Se Ni Ni Ni Se Se Ni Ni Ni Se", "substrate_atoms": 72, "positions_from_the_learned_potential_A": [[-5.95, 4.88, 6.7], [-2.56, 6.91, 6.7], [-0.85, 5.89, 8.2], [-4.25, 3.4, 9.1], [-2.55, 5.89, 9.96], [-2.55, 8.38, 10.86], [-0.85, 7.36, 12.35], [-4.25, 4.4, 12.37], [-2.55, 6.02, 15.41], [-2.55, 8.05, 15.44], [-0.85, 7.02, 16.93], [-4.25, 4.53, 17.82], [-2.55, 7.02, 18.7], [-5.96, 4.53, 19.6], [-4.25, 3.51, 21.08], [-0.85, 5.53, 21.11], [-2.55, 7.16, 24.15], [-2.55, 9.18, 24.17], [-4.25, 3.17, 25.66], [-0.85, 5.67, 26.55], [-2.55, 8.16, 27.42], [-2.55, 5.67, 28.32], [-4.24, 4.64, 29.79], [-0.86, 6.68, 29.82], [0.86, 4.88, 6.7], [0.84, 1.92, 6.7], [-4.25, 5.89, 8.2], [-4.25, 8.39, 9.1], [-5.95, 5.89, 9.96], [0.85, 3.39, 10.86], [-4.25, 7.36, 12.35], [2.55, 4.4, 12.37], [-5.96, 6.02, 15.41], [0.85, 3.06, 15.44], [-4.25, 7.02, 16.93], [2.55, 4.53, 17.82], [0.85, 2.03, 18.7], [0.85, 4.53, 19.6], [-4.25, 8.49, 21.08], [-4.25, 5.53, 21.11], [0.85, 2.17, 24.15], [0.85, 4.2, 24.17], [-4.25, 8.16, 25.66], [-4.25, 5.67, 26.55], [0.85, 3.17, 27.42], [-5.95, 5.67, 28.31], [2.54, 4.65, 29.8], [-4.25, 6.67, 29.84], [-2.55, 4.88, 6.7], [-2.56, 1.92, 6.7], [-0.85, 0.9, 8.2], [-0.85, 3.4, 9.1], [0.85, 5.89, 9.96], [-2.55, 3.39, 10.86], [-0.85, 2.37, 12.35], [-0.85, 4.4, 12.37], [0.85, 6.02, 15.41], [-2.55, 3.06, 15.44], [-0.85, 2.03, 16.93], [-0.85, 4.53, 17.82], [-2.55, 2.03, 18.7], [-2.55, 4.53, 19.6], [-0.85, 3.51, 21.08], [2.55, 5.53, 21.11], [-2.55, 2.17, 24.15], [-2.55, 4.2, 24.17], [-0.85, 3.17, 25.66], [-0.85, 0.68, 26.55], [-2.55, 3.17, 27.42], [0.85, 5.67, 28.32], [-0.85, 4.65, 29.83], [-0.85, 1.69, 29.8], [1.07, 3.73, 44.5], [-0.35, 5.36, 43.69], [-2.51, 4.64, 42.83], [1.51, 4.49, 42.3], [-0.8, 1.4, 41.61], [-0.65, 5.09, 41.45], [-2.01, 3.27, 40.82], [-0.71, 7.02, 40.09], [-0.31, 1.99, 39.37], [0.92, 3.89, 38.67], [-2.42, 2.62, 38.57], [-0.32, 5.75, 37.88], [-2.44, 4.53, 37.16], [1.38, 4.49, 36.45], [-0.82, 1.43, 35.79], [-0.72, 5.11, 35.61], [-2.04, 3.34, 34.97], [2.74, 4.5, 34.43], [-0.62, 1.81, 33.56], [-2.59, 2.68, 32.77], [-2.33, 6.23, 44.5], [-3.75, 7.85, 43.69], [0.9, 2.15, 42.83], [-1.89, 6.99, 42.3], [-4.21, 3.89, 41.61], [-4.06, 7.59, 41.45], [-5.41, 5.76, 40.82], [2.69, 4.52, 40.09], [-3.71, 4.48, 39.37], [-2.48, 6.39, 38.67], [-5.82, 5.12, 38.57], [-3.72, 8.25, 37.88], [0.96, 2.04, 37.17], [-2.02, 6.99, 36.44], [-4.22, 3.93, 35.79], [-4.13, 7.59, 35.61], [-5.45, 5.83, 34.98], [-0.65, 7.0, 34.41], [-4.02, 4.31, 33.57], [-6.01, 5.14, 32.79]], "relaxed_positions_A": [[-5.95, 4.88, 6.7], [-2.56, 6.91, 6.7], [-0.85, 5.89, 8.2], [-4.25, 3.4, 9.1], [-2.55, 5.89, 9.96], [-2.55, 8.38, 10.86], [-0.85, 7.36, 12.35], [-4.25, 4.4, 12.37], [-2.55, 6.02, 15.41], [-2.55, 8.05, 15.44], [-0.85, 7.02, 16.93], [-4.25, 4.53, 17.82], [-2.55, 7.02, 18.7], [-5.96, 4.53, 19.6], [-4.25, 3.51, 21.08], [-0.85, 5.53, 21.11], [-2.55, 7.16, 24.15], [-2.55, 9.18, 24.17], [-4.25, 3.17, 25.66], [-0.85, 5.66, 26.55], [-2.55, 8.16, 27.43], [-2.55, 5.66, 28.33], [-4.25, 4.64, 29.8], [-0.86, 6.69, 29.82], [0.86, 4.88, 6.7], [0.84, 1.92, 6.7], [-4.25, 5.89, 8.2], [-4.25, 8.39, 9.1], [-5.95, 5.89, 9.96], [0.85, 3.39, 10.86], [-4.25, 7.36, 12.35], [2.55, 4.4, 12.37], [-5.96, 6.02, 15.41], [0.85, 3.06, 15.44], [-4.25, 7.02, 16.93], [2.55, 4.53, 17.82], [0.85, 2.03, 18.7], [0.85, 4.53, 19.6], [-4.25, 8.49, 21.08], [-4.25, 5.53, 21.11], [0.85, 2.17, 24.15], [0.85, 4.2, 24.17], [-4.25, 8.16, 25.66], [-4.25, 5.67, 26.55], [0.85, 3.17, 27.43], [-5.95, 5.66, 28.32], [2.55, 4.65, 29.82], [-4.26, 6.67, 29.85], [-2.55, 4.88, 6.7], [-2.56, 1.92, 6.7], [-0.85, 0.9, 8.2], [-0.85, 3.4, 9.1], [0.85, 5.89, 9.96], [-2.55, 3.39, 10.86], [-0.85, 2.37, 12.35], [-0.85, 4.4, 12.37], [0.85, 6.02, 15.41], [-2.55, 3.06, 15.44], [-0.85, 2.03, 16.93], [-0.85, 4.53, 17.82], [-2.55, 2.03, 18.7], [-2.55, 4.53, 19.6], [-0.85, 3.51, 21.08], [2.55, 5.53, 21.11], [-2.55, 2.17, 24.15], [-2.55, 4.2, 24.17], [-0.85, 3.17, 25.66], [-0.85, 0.68, 26.55], [-2.55, 3.17, 27.43], [0.85, 5.67, 28.32], [-0.85, 4.65, 29.85], [-0.85, 1.69, 29.81], [1.08, 3.74, 44.51], [-0.34, 5.36, 43.7], [-2.5, 4.65, 42.84], [1.51, 4.5, 42.3], [-0.8, 1.4, 41.62], [-0.65, 5.1, 41.46], [-2.0, 3.27, 40.82], [-0.71, 7.02, 40.1], [-0.31, 1.99, 39.38], [0.92, 3.9, 38.67], [-2.42, 2.63, 38.57], [-0.32, 5.76, 37.88], [-2.43, 4.55, 37.17], [1.39, 4.51, 36.46], [-0.81, 1.46, 35.81], [-0.71, 5.1, 35.61], [-2.06, 3.32, 34.98], [2.72, 4.51, 34.43], [-0.58, 1.82, 33.57], [-2.6, 2.64, 32.79], [-2.33, 6.23, 44.51], [-3.75, 7.86, 43.7], [0.9, 2.15, 42.84], [-1.89, 6.99, 42.3], [-4.2, 3.9, 41.62], [-4.05, 7.59, 41.46], [-5.41, 5.77, 40.82], [2.7, 4.53, 40.1], [-3.71, 4.49, 39.38], [-2.48, 6.39, 38.67], [-5.82, 5.12, 38.57], [-3.72, 8.25, 37.88], [0.98, 2.05, 37.17], [-2.01, 7.0, 36.46], [-4.21, 3.95, 35.81], [-4.12, 7.59, 35.62], [-5.46, 5.81, 34.99], [-0.67, 7.0, 34.42], [-3.98, 4.32, 33.58], [-6.01, 5.11, 32.82]], "largest_force_eV_per_A": 0.01}, "notes_on_the_results": {"warnings": ["The Fermi level has reached r²SCAN's own conduction band, whose carriers hold it back, so the barriers are less sure. The edges are read just behind the relaxed atoms."]}, "run_times": ["structure search with the learned potential PET-MAD and D3 (112 atoms): 128 s on 16 vCPUs (Intel Xeon).", "r²SCAN+rVV10 potentials and edges of a bulk crystal in our DFT code (8 atoms): 4 s on 16 vCPUs (AMD EPYC).", "HSE06 band edges of a bulk crystal in our DFT code (8 atoms): 6 s on 16 vCPUs (AMD EPYC).", "r²SCAN+rVV10 relaxation of a slab in our DFT code, 3 runs (40 to 112 atoms): 66 to 737 s each on 16 vCPUs (Intel Xeon).", "r²SCAN+rVV10 single point of a slab in our DFT code, 3 runs (40 to 112 atoms): 61 to 490 s each on 16 vCPUs (AMD EPYC, Intel Xeon)."]}